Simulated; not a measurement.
{"series": "Adsorption of the disubstituted silanes, SiH2X2, on bare anatase TiO₂(101)", "what_changes": "the group X", "about": "These values are gathered from the members' own records, and the series may have further members that aren't given here. A pair of members is compared in the methods that have both. The methods disagree on it if two put it in opposite orders, each by more than any stated margin, and it's otherwise too close to tell if one is within that margin. Signs are counted likewise. A percentage is null where the mean size is within the margin. Agreement between methods doesn't show that they're right.", "quantities": [{"quantity": "adsorption energy, in eV", "methods_and_checks": ["Plane-wave PAW DFT, with one adsorbate in a periodic slab's cell. A learned potential proposed the poses, r²SCAN+rVV10 relaxed the best, and the other functionals took its lowest structure, which they relaxed again on metals and left as it was elsewhere, so another form may be lower in them. Each value is for the lowest structure found in which the adsorbate stays whole, counted from the clean slab and the free adsorbate, and is negative for binding. A member that reacted in every start, or in effect in its lowest structure, is missing. Reactions weren't searched for and no barrier was calculated, so a member with no remark on a lower product may be only metastable too. Members can also differ in their cell, as each one's coverage shows, and unlike surfaces in their slab's thickness and in how fully they're ended."], "members": [{"member": "SiH2Cl2", "note": "0.9 per nm²; Cl bonded to the surface's Ti at 2.95 Å; the search also met a lower product of a reaction, at -1.56 eV in r²SCAN+rVV10; its class is unchecked against measurements", "r²SCAN+rVV10": -0.74, "rev-vdW-DF2": -0.59, "RPBE-D3": -0.56, "HSE06-D3": -0.85, "ωB97M-V": -0.79}, {"member": "SiH2I2", "note": "0.9 per nm²; I bonded to the surface's Ti at 3.27 Å; the search also met a lower product of a reaction, at -1.65 eV in r²SCAN+rVV10; its class is unchecked against measurements", "r²SCAN+rVV10": -0.89, "rev-vdW-DF2": -0.73, "RPBE-D3": -0.76, "HSE06-D3": -1.19, "ωB97M-V": -0.97}, {"member": "SiH2(NMe2)2", "note": "0.9 per nm²; N bonded to the surface's Ti at 2.16 Å, with 2 Si–N bonds much stretched; its class is unchecked against measurements; its own record has a doubt", "r²SCAN+rVV10": -1.63, "rev-vdW-DF2": -1.3, "RPBE-D3": -1.37, "HSE06-D3": -1.74, "ωB97M-V": -1.66}, {"member": "SiH2(NEt2)2", "note": "0.5 per nm²; N bonded to the surface's Ti at 2.18 Å, with 1 Si–N bond much stretched; the search also met a lower product of a reaction, at -2.14 eV in r²SCAN+rVV10; that product may have a partly filled band, so its energy may depend more than usual on the coverage; its class is unchecked against measurements; its own record has a doubt", "r²SCAN+rVV10": -1.33, "rev-vdW-DF2": -0.95, "RPBE-D3": -1.12, "HSE06-D3": -1.49, "ωB97M-V": -1.37}, {"member": "SiH2(NHtBu)2", "note": "0.5 per nm²; N bonded to the surface's Ti at 2.39 Å; the search also met a lower product of a reaction, at -1.91 eV in r²SCAN+rVV10; that product may have a partly filled band, so its energy may depend more than usual on the coverage; its class is unchecked against measurements; its own record has a doubt", "r²SCAN+rVV10": -1.51, "rev-vdW-DF2": -1.22, "RPBE-D3": -1.41, "HSE06-D3": -1.74, "ωB97M-V": -1.63}], "agreement": {"margin": 0.05, "all methods": {"on_each_member's_sign": {"agree": 5, "disagree": 0}, "on_each_pair's_order": {"agree": 9, "disagree": 0, "too_close_to_tell": 1}}, "rev-vdW-DF2 against r²SCAN+rVV10": {"on_each_member's_sign": {"agree": 5, "disagree": 0}, "on_each_pair's_order": {"agree": 10, "disagree": 0}, "mean_difference": 0.262, "mean_absolute_difference_as_percent_of_the_mean_size": 21.5, "mean_absolute_difference_in_changes_between_members_as_percent_of_their_mean_size": 26.2}, "RPBE-D3 against r²SCAN+rVV10": {"on_each_member's_sign": {"agree": 5, "disagree": 0}, "on_each_pair's_order": {"agree": 9, "disagree": 0, "too_close_to_tell": 1}, "mean_difference": 0.176, "mean_absolute_difference_as_percent_of_the_mean_size": 14.4, "mean_absolute_difference_in_changes_between_members_as_percent_of_their_mean_size": 16.7}, "HSE06-D3 against r²SCAN+rVV10": {"on_each_member's_sign": {"agree": 5, "disagree": 0}, "on_each_pair's_order": {"agree": 9, "disagree": 0, "too_close_to_tell": 1}, "mean_difference": -0.182, "mean_absolute_difference_as_percent_of_the_mean_size": 14.9, "mean_absolute_difference_in_changes_between_members_as_percent_of_their_mean_size": 20.8}, "ωB97M-V against r²SCAN+rVV10": {"on_each_member's_sign": {"agree": 5, "disagree": 0}, "on_each_pair's_order": {"agree": 9, "disagree": 0, "too_close_to_tell": 1}, "mean_difference": -0.064, "mean_absolute_difference_as_percent_of_the_mean_size": 5.2, "mean_absolute_difference_in_changes_between_members_as_percent_of_their_mean_size": 9.2}}}]}